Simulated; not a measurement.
{"series": "Light impurities in Au, between the sites", "what_changes": "the guest", "about": "These values are gathered from the members' own records, and the series may have further members that aren't given here. A pair of members is compared in the methods that have both. The methods disagree on it if two put it in opposite orders, each by more than any stated margin, and it's otherwise too close to tell if one is within that margin. Signs are counted likewise. A percentage is null where the mean size is within the margin. Agreement between methods doesn't show that they're right.", "quantities": [{"quantity": "the static solution energy from the guest's element, in eV", "methods_and_checks": [{"for": ["H"], "about": "Calculated in VASP, in an ideal crystal, at r²SCAN's structures, which began from learned potentials' searches. The other methods are single points. A check against measurements of hydrogen in metals met our marks for the heats of solution, solubilities and vacancies' binding or dissociation energies."}, {"for": ["B", "C", "N", "O"], "about": "Calculated in VASP, in an ideal crystal, at r²SCAN's structures, which began from learned potentials' searches. The other methods are single points. A check against measurements of B, C, N or O in metals missed our marks for the heats of solution."}, {"for": ["F", "Cl"], "about": "Calculated in VASP, in an ideal crystal, at r²SCAN's structures, which began from learned potentials' searches. The other methods are single points. We found no sound measurement for this sort of guest and host, so these values are unchecked."}], "members": [{"member": "H", "note": "The guest's element is taken as H₂ gas.", "r²SCAN": 0.93, "r²SCAN+rVV10": 0.9, "PBEsol": 0.71, "RPBE": 1.03}, {"member": "B", "note": "The guest's element is taken as α-rhombohedral B.", "r²SCAN": 1.91, "r²SCAN+rVV10": 1.89, "PBEsol": 1.59, "RPBE": 1.77}, {"member": "C", "note": "The guest's element is taken as diamond, which is not its standard state.", "r²SCAN": 4.3, "r²SCAN+rVV10": 4.32, "PBEsol": 4.12, "RPBE": 4.09}, {"member": "N", "note": "The guest's element is taken as N₂ gas.", "r²SCAN": 3.86, "r²SCAN+rVV10": 3.78, "PBEsol": 3.64, "RPBE": 4.06}, {"member": "O", "note": "The guest's element is taken as O₂ gas.", "r²SCAN": 1.19, "r²SCAN+rVV10": 1.16, "PBEsol": 1.34, "RPBE": 1.49}, {"member": "F", "note": "The guest's element is taken as F₂ gas.", "r²SCAN": -0.2, "r²SCAN+rVV10": -0.16, "PBEsol": 0.44, "RPBE": 0.19}, {"member": "Cl", "note": "The guest's element is taken as Cl₂ gas. Its own record lists a doubt.", "r²SCAN": 2.98, "r²SCAN+rVV10": 2.98, "PBEsol": 3.34, "RPBE": 3.11}], "agreement": {"margin": 0.03, "all methods": {"on_each_member's_sign": {"agree": 6, "disagree": 1}, "on_each_pair's_order": {"agree": 20, "disagree": 0, "too_close_to_tell": 1}}, "r²SCAN+rVV10 against r²SCAN": {"on_each_member's_sign": {"agree": 7, "disagree": 0}, "on_each_pair's_order": {"agree": 21, "disagree": 0}, "mean_difference": -0.0143, "mean_absolute_difference_as_percent_of_the_mean_size": 1.4, "mean_absolute_difference_in_changes_between_members_as_percent_of_their_mean_size": 2.3}, "PBEsol against r²SCAN": {"on_each_member's_sign": {"agree": 6, "disagree": 1}, "on_each_pair's_order": {"agree": 21, "disagree": 0}, "mean_difference": 0.03, "mean_absolute_difference_as_percent_of_the_mean_size": 13.6, "mean_absolute_difference_in_changes_between_members_as_percent_of_their_mean_size": 20.9}, "RPBE against r²SCAN": {"on_each_member's_sign": {"agree": 6, "disagree": 1}, "on_each_pair's_order": {"agree": 20, "disagree": 0, "too_close_to_tell": 1}, "mean_difference": 0.11, "mean_absolute_difference_as_percent_of_the_mean_size": 9.6, "mean_absolute_difference_in_changes_between_members_as_percent_of_their_mean_size": 13.1}}}, {"quantity": "the static migration barrier in the easiest direction, in eV", "methods_and_checks": [{"for": ["H"], "about": "Calculated in VASP, in an ideal crystal, at r²SCAN's structures, which began from learned potentials' searches. The other methods are single points. A check against measurements of hydrogen in metals missed our marks for the activation energies."}, {"for": ["B", "C", "N", "O"], "about": "Calculated in VASP, in an ideal crystal, at r²SCAN's structures, which began from learned potentials' searches. The other methods are single points. A check against measurements of B, C, N or O in metals missed our marks for the diffusivities."}, {"for": ["F", "Cl"], "about": "Calculated in VASP, in an ideal crystal, at r²SCAN's structures, which began from learned potentials' searches. The other methods are single points. We found no sound measurement for this sort of guest and host, so these values are unchecked."}], "members": [{"member": "H", "r²SCAN": 0.17, "r²SCAN+rVV10": 0.16, "PBEsol": 0.11, "RPBE": 0.15}, {"member": "B", "r²SCAN": 0.63, "r²SCAN+rVV10": 0.65, "PBEsol": 0.74, "RPBE": 0.63}, {"member": "C", "r²SCAN": 0.57, "r²SCAN+rVV10": 0.56, "PBEsol": 0.59, "RPBE": 0.52}, {"member": "N", "r²SCAN": 0.69, "r²SCAN+rVV10": 0.68, "PBEsol": 0.72, "RPBE": 0.64}, {"member": "O", "note": "With vacancies in equilibrium, r²SCAN has only about 10^-1 of the guests as interstitials at 400 °C.", "r²SCAN": 0.55, "r²SCAN+rVV10": 0.54, "PBEsol": 0.57, "RPBE": 0.52}, {"member": "F", "note": "With vacancies in equilibrium, r²SCAN has only about 10^-9 of the guests as interstitials at 400 °C.", "r²SCAN": 0.37, "r²SCAN+rVV10": 0.36, "PBEsol": 0.39, "RPBE": 0.35}, {"member": "Cl", "note": "With vacancies in equilibrium, r²SCAN has only about 10^-16 of the guests as interstitials at 400 °C. Its own record lists a doubt.", "r²SCAN": 0.34, "r²SCAN+rVV10": 0.37, "PBEsol": 0.46, "RPBE": 0.34}], "agreement": {"margin": 0.03, "all methods": {"on_each_member's_sign": {"agree": 7, "disagree": 0}, "on_each_pair's_order": {"agree": 18, "disagree": 0, "too_close_to_tell": 3}}, "r²SCAN+rVV10 against r²SCAN": {"on_each_member's_sign": {"agree": 7, "disagree": 0}, "on_each_pair's_order": {"agree": 18, "disagree": 0, "too_close_to_tell": 3}, "mean_difference": 0.0, "mean_absolute_difference_as_percent_of_the_mean_size": 3.0, "mean_absolute_difference_in_changes_between_members_as_percent_of_their_mean_size": 7.7}, "PBEsol against r²SCAN": {"on_each_member's_sign": {"agree": 7, "disagree": 0}, "on_each_pair's_order": {"agree": 18, "disagree": 0, "too_close_to_tell": 3}, "mean_difference": 0.0371, "mean_absolute_difference_as_percent_of_the_mean_size": 11.4, "mean_absolute_difference_in_changes_between_members_as_percent_of_their_mean_size": 31.2}, "RPBE against r²SCAN": {"on_each_member's_sign": {"agree": 7, "disagree": 0}, "on_each_pair's_order": {"agree": 18, "disagree": 0, "too_close_to_tell": 3}, "mean_difference": -0.0243, "mean_absolute_difference_as_percent_of_the_mean_size": 5.1, "mean_absolute_difference_in_changes_between_members_as_percent_of_their_mean_size": 11.1}}}, {"quantity": "log₁₀ of a lone interstitial's diffusivity in m²/s, in the fastest direction at 400 °C, by transition-state theory with the guest's own vibrations", "methods_and_checks": [{"for": ["H"], "about": "Calculated in VASP, in an ideal crystal, at r²SCAN's structures, which began from learned potentials' searches. The other methods are single points. A check against measurements of hydrogen in metals missed our marks for the activation energies."}, {"for": ["B", "C", "N", "O"], "about": "Calculated in VASP, in an ideal crystal, at r²SCAN's structures, which began from learned potentials' searches. The other methods are single points. A check against measurements of B, C, N or O in metals missed our marks for the diffusivities."}, {"for": ["F", "Cl"], "about": "Calculated in VASP, in an ideal crystal, at r²SCAN's structures, which began from learned potentials' searches. The other methods are single points. We found no sound measurement for this sort of guest and host, so these values are unchecked."}], "members": [{"member": "H", "r²SCAN": -7.6, "r²SCAN+rVV10": -7.6, "PBEsol": -7.5, "RPBE": -7.5}, {"member": "B", "r²SCAN": -10.8, "r²SCAN+rVV10": -11.0, "PBEsol": -11.7, "RPBE": -10.8}, {"member": "C", "r²SCAN": -10.4, "r²SCAN+rVV10": -10.4, "PBEsol": -10.5, "RPBE": -10.1}, {"member": "N", "r²SCAN": -11.3, "r²SCAN+rVV10": -11.3, "PBEsol": -11.5, "RPBE": -10.9}, {"member": "O", "note": "With vacancies in equilibrium, r²SCAN has only about 10^-1 of the guests as interstitials at 400 °C.", "r²SCAN": -10.3, "r²SCAN+rVV10": -10.3, "PBEsol": -10.5, "RPBE": -10.1}, {"member": "F", "note": "With vacancies in equilibrium, r²SCAN has only about 10^-9 of the guests as interstitials at 400 °C.", "r²SCAN": -9.3, "r²SCAN+rVV10": -9.3, "PBEsol": -9.5, "RPBE": -9.2}, {"member": "Cl", "note": "With vacancies in equilibrium, r²SCAN has only about 10^-16 of the guests as interstitials at 400 °C. Its own record lists a doubt.", "r²SCAN": -8.6, "r²SCAN+rVV10": -8.8, "PBEsol": -9.5, "RPBE": -8.5}], "agreement": {"margin": 0.3, "all methods": {"on_each_member's_sign": {"agree": 7, "disagree": 0}, "on_each_pair's_order": {"agree": 18, "disagree": 0, "too_close_to_tell": 3}}, "r²SCAN+rVV10 against r²SCAN": {"on_each_member's_sign": {"agree": 7, "disagree": 0}, "on_each_pair's_order": {"agree": 19, "disagree": 0, "too_close_to_tell": 2}, "mean_difference": -0.0571, "mean_absolute_difference_as_percent_of_the_mean_size": 0.6, "mean_absolute_difference_in_changes_between_members_as_percent_of_their_mean_size": 6.0}, "PBEsol against r²SCAN": {"on_each_member's_sign": {"agree": 7, "disagree": 0}, "on_each_pair's_order": {"agree": 18, "disagree": 0, "too_close_to_tell": 3}, "mean_difference": -0.343, "mean_absolute_difference_as_percent_of_the_mean_size": 3.8, "mean_absolute_difference_in_changes_between_members_as_percent_of_their_mean_size": 27.7}, "RPBE against r²SCAN": {"on_each_member's_sign": {"agree": 7, "disagree": 0}, "on_each_pair's_order": {"agree": 19, "disagree": 0, "too_close_to_tell": 2}, "mean_difference": 0.171, "mean_absolute_difference_as_percent_of_the_mean_size": 1.8, "mean_absolute_difference_in_changes_between_members_as_percent_of_their_mean_size": 10.2}}}]}